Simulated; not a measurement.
{"material": "I4₁/amd YPO₄(100) on P-3m1 Ge₂As₂Te₅(0001)", "family": "junctions of semiconductors and insulators", "design": {"substrate": "Ge2As2Te5", "film": "YPO4", "fit": 1}, "method": "One abrupt interface between two stoichiometric slabs in vacuum, at 0 K, with the film strained to the substrate. Indices are on the axes of each space group's standard setting. Each crystal was relaxed beforehand in r²SCAN+rVV10 in VASP. The learned potential PET-MAD ranked its faces and endings, and with D3 chose the arrangement, and but for magnetic metals and some other magnets set the film's thinning and inner displacements and each slab's far face, which DFT holds as they are. r²SCAN+rVV10 in our DFT code (PAW, 480 eV, dipole correction) relaxed up to 6 Å on each side of the interface, and the same atoms of each slab alone, for up to three pairs of endings. The values are those of the pair with the highest work of separation less the cost of its two cuts, which is the potential's less what the bare slabs gain in DFT. Band edges are those of the unstrained bulk crystals in HSE06, plus any spin–orbit shift from r²SCAN in VASP, lined up by the atoms' potentials in each slab's middle, and followed to the interface along any field there.", "check_against_measurements": {"summary": "The valence offsets were compared with published measurements on 103 pairs, whatever face was measured, and the conduction offsets on 40, many of them derived from measured gaps. They were 0.91 and 0.93 eV off (root mean square). Half of the valence offsets were within 0.38 eV, but 19 missed by over 1 eV, and the worst by 3.9 eV. Sorted afterwards, those with a face that is said to be made neutral by a partly filled plane, or with a warning of a field, did no better than predicting no change, and those with a gap of over 6 eV were about 1.2 eV off. The work and the dipole are unchecked. About a fifth of the library was added after this comparison: most of its magnets, ordered alloys and semimetals, every crystal of over 24 atoms, and those with Pr, Nd or a noble gas.", "properties": {"valence offset": {"bar": "missed, with a mean error in a change of 0.92 eV, against a bar of 0.35 and 1.76 for predicting no change", "least_change_taken_as_resolved": "0.95 eV"}, "conduction offset": {"bar": "missed, with a mean error in a change of 0.70 eV, against a bar of 0.35 and 1.42 for predicting no change", "least_change_taken_as_resolved": "0.95 eV"}}}, "warnings": ["Spin–orbit coupling may close or invert Ge₂As₂Te₅'s gap, which these edges don't allow for, so they may be out by a few tenths of an eV.", "Nothing tests how far the two crystals would react in time, or whether this interface could be grown. Other faces, endings or oxygen contents can give very different values."], "substrate": {"formula": "Ge2As2Te5", "space_group": "P-3m1", "lattice_lengths_A": [4.111, 4.111, 16.885], "face": "(0001)", "cells_in_the_ending": 1, "outer_planes_before_relaxing": "Te, As at 1.5 Å", "on_the_relaxed_bare_face": "each element's outermost atom lies at a depth of 0.0 Å for Te, 1.5 Å for As and 5.1 Å for Ge", "hse06_gap_eV": 0.45, "r2scan_rvv10_gap_without_spin_orbit_coupling_eV": 0.33, "spin_orbit_coupling_included": true, "bare_ionisation_energy_eV": 4.76, "bare_electron_affinity_eV": 4.3}, "film": {"formula": "YPO4", "space_group": "I4_1/amd", "lattice_lengths_A": [6.861, 6.861, 6.022], "face": "(100)", "cells_in_the_ending": 1, "outer_planes_before_relaxing": "O₂, Y₂P₂O₄ at 1.2 Å, O₂ at 2.4 Å", "on_the_relaxed_bare_face": "each element's outermost atom lies at a depth of 0.0 Å for O, 1.1 Å for P and 1.2 Å for Y", "note": "The lattice lengths are the unstrained crystal's, and the bare levels the strained film's.", "hse06_gap_eV": 7.87, "r2scan_rvv10_gap_without_spin_orbit_coupling_eV": 6.61, "spin_orbit_coupling_included": true, "bare_ionisation_energy_eV": 8.73, "bare_electron_affinity_eV": 0.86}, "fit": "2 cells of YPO₄(100) on 6 of Ge₂As₂Te₅(0001), with [010] along [1-100], in 87.8 Å² and 252 atoms; the film is strained by +3.8% and +2.4% in the plane and −1.1% along its normal", "values": {"valence_offset_eV": -3.9, "conduction_offset_eV": 3.52, "work_of_separation_J_per_m2": 0.34, "shortest_distance_across_A": 3.06, "interface_dipole_eV": 0.08, "alignment": "straddling (type I), with the lower conduction edge in Ge₂As₂Te₅ and the higher valence edge in Ge₂As₂Te₅"}, "standard_errors": {}, "definitions": {"valence_offset_eV": "The film's valence edge less the substrate's.", "conduction_offset_eV": "The film's conduction edge less the substrate's.", "work_of_separation_J_per_m2": "The energy to part the interface into two relaxed slabs, with the film still strained.", "shortest_distance_across_A": "The shortest distance between an atom of the substrate and one of the film.", "interface_dipole_eV": "How far joining raises the film's levels against the substrate's, from where a common vacuum level puts them."}, "search": ["the learned potential PET-MAD, with D3's dispersion, relaxed 32 placings, and has a work of separation of 0.35 J/m² for this one", "Ge₂As₂Te₅ ends, before relaxing and in one cell of its face, in Te, As at 1.5 Å", "YPO₄ ends, before relaxing and in one cell of its face, in O₂, Y₂P₂O₄ at 1.2 Å, O₂ at 2.4 Å"], "other_endings": [], "bonding": "shortest distance across 3.06 Å (O–Te, the film's atom first); contacts within 1.17 times their covalent radii and 0.7 Å of both atoms' shortest: none", "structure": {"cell_A": [[0.0, 7.12, 0.0], [-12.333, 0.0, 0.0], [0.0, 0.0, 67.2]], "symbols": "Te As Te Ge Te Ge Te As Te Te As Te Ge Te Ge Te As Te Te As Te Ge Te Ge Te As Te Te As Te Ge Te Ge Te As Te Te As Te Ge Te Ge Te As Te Te As Te Ge Te Ge Te As Te Te As Te Ge Te Ge Te As Te Te As Te Ge Te Ge Te As Te Te As Te Ge Te Ge Te As Te Te As Te Ge Te Ge Te As Te Te As Te Ge Te Ge Te As Te Te As Te Ge Te Ge Te As Te O O Y Y P P O O O O O O O O Y Y P P O O O O O O O O Y Y P P O O O O O O O O Y Y P P O O O O O O O O Y Y P P O O O O O O O O Y Y P P O O O O O O O O Y Y P P O O O O O O O O Y Y P P O O O O O O O O Y Y P P O O O O O O O O Y Y P P O O O O O O O O Y Y P P O O O O O O O O Y Y P P O O O O O O", "substrate_atoms": 108, "positions_from_the_learned_potential_A": [[-6.17, 1.19, 7.44], [-8.22, 0.0, 9.01], [-8.22, 2.37, 10.83], [-6.17, 1.19, 12.53], [-8.22, 0.0, 14.3], [-8.22, 2.37, 16.08], [-6.17, 1.19, 17.78], [-8.22, 0.0, 19.65], [-8.22, 2.37, 21.18], [-6.17, 1.19, 24.31], [-8.22, 0.0, 25.85], [-8.22, 2.37, 27.71], [-6.17, 1.19, 29.42], [-8.22, 0.0, 31.19], [-8.22, 2.37, 32.96], [-6.18, 1.18, 34.62], [-8.21, 0.0, 36.5], [-8.29, 2.37, 38.05], [-8.22, 4.75, 7.44], [-10.28, 3.56, 9.01], [-10.27, 5.94, 10.83], [-8.22, 4.75, 12.53], [-10.28, 3.56, 14.3], [-10.28, 5.93, 16.08], [-8.22, 4.75, 17.78], [-10.28, 3.56, 19.65], [-10.28, 5.93, 21.18], [-8.22, 4.75, 24.31], [-10.28, 3.56, 25.85], [-10.28, 5.93, 27.71], [-8.22, 4.75, 29.42], [-10.28, 3.56, 31.19], [-10.28, 5.93, 32.96], [-8.21, 4.74, 34.65], [-10.29, 3.53, 36.48], [-10.25, 5.92, 38.07], [-2.05, 1.19, 7.44], [-4.11, 0.0, 9.01], [-4.11, 2.37, 10.83], [-2.06, 1.19, 12.53], [-4.11, 0.0, 14.3], [-4.11, 2.37, 16.08], [-2.06, 1.19, 17.78], [-4.11, 0.0, 19.65], [-4.11, 2.37, 21.18], [-2.06, 1.19, 24.31], [-4.11, 0.0, 25.85], [-4.11, 2.37, 27.71], [-2.06, 1.19, 29.42], [-4.11, 0.0, 31.19], [-4.11, 2.37, 32.96], [-2.04, 1.21, 34.68], [-4.11, 7.07, 36.48], [-4.09, 2.44, 38.08], [-4.11, 4.75, 7.44], [-6.17, 3.56, 9.01], [-6.16, 5.94, 10.83], [-4.11, 4.75, 12.53], [-6.17, 3.56, 14.3], [-6.17, 5.93, 16.08], [-4.11, 4.75, 17.78], [-6.17, 3.56, 19.65], [-6.17, 5.93, 21.18], [-4.11, 4.75, 24.31], [-6.17, 3.56, 25.85], [-6.17, 5.93, 27.71], [-4.11, 4.75, 29.42], [-6.17, 3.56, 31.19], [-6.17, 5.93, 32.96], [-4.13, 4.77, 34.7], [-6.16, 3.63, 36.52], [-6.15, 5.93, 38.01], [-10.28, 1.19, 7.44], [-12.33, 0.0, 9.01], [-12.33, 2.37, 10.83], [-10.28, 1.19, 12.53], [0.0, 0.0, 14.3], [-0.0, 2.37, 16.08], [-10.28, 1.19, 17.78], [0.0, 0.0, 19.65], [-0.0, 2.37, 21.18], [-10.28, 1.19, 24.31], [0.0, 0.0, 25.85], [-0.0, 2.37, 27.71], [-10.28, 1.19, 29.42], [0.0, 0.0, 31.19], [-0.0, 2.37, 32.96], [-10.29, 1.19, 34.66], [-0.02, 0.06, 36.53], [-12.32, 2.36, 38.02], [-12.33, 4.75, 7.44], [-2.05, 3.56, 9.01], [-2.05, 5.94, 10.83], [-12.33, 4.75, 12.53], [-2.06, 3.56, 14.3], [-2.06, 5.93, 16.08], [-12.33, 4.75, 17.78], [-2.06, 3.56, 19.65], [-2.06, 5.93, 21.18], [-12.33, 4.75, 24.31], [-2.06, 3.56, 25.85], [-2.06, 5.93, 27.71], [-12.33, 4.75, 29.42], [-2.06, 3.56, 31.19], [-2.06, 5.93, 32.96], [-0.0, 4.74, 34.61], [-2.05, 3.54, 36.51], [-2.11, 5.98, 38.05], [-9.32, 0.59, 59.76], [-9.75, 4.15, 59.76], [-5.55, 4.15, 58.54], [-7.35, 0.59, 58.54], [-4.19, 0.59, 58.65], [-8.71, 4.15, 58.65], [-5.19, 6.51, 58.66], [-7.71, 5.35, 58.66], [-5.19, 1.79, 58.66], [-7.71, 2.95, 58.66], [-9.65, 4.15, 57.37], [-9.42, 0.59, 57.37], [-6.22, 4.15, 56.38], [-6.69, 0.59, 56.38], [-8.79, 0.59, 55.19], [-4.12, 4.15, 55.19], [-7.22, 4.15, 55.19], [-5.68, 0.59, 55.2], [-8.18, 2.93, 55.19], [-4.73, 1.81, 55.19], [-8.18, 5.37, 55.19], [-4.72, 6.49, 55.19], [-6.66, 0.59, 53.99], [-6.24, 4.15, 53.99], [-9.33, 0.59, 52.98], [-9.74, 4.15, 52.98], [-5.68, 4.15, 51.79], [-7.22, 0.59, 51.79], [-4.16, 0.59, 51.79], [-8.75, 4.15, 51.79], [-5.11, 6.5, 51.79], [-7.79, 5.37, 51.79], [-5.11, 1.81, 51.79], [-7.79, 2.93, 51.79], [-9.74, 4.15, 50.6], [-9.33, 0.59, 50.6], [-6.24, 4.15, 49.59], [-6.66, 0.59, 49.59], [-8.76, 0.59, 48.4], [-4.14, 4.15, 48.4], [-7.24, 4.15, 48.4], [-5.66, 0.59, 48.4], [-8.2, 2.94, 48.4], [-4.71, 1.81, 48.4], [-8.2, 5.37, 48.4], [-4.71, 6.5, 48.4], [-6.66, 0.59, 47.21], [-6.24, 4.15, 47.21], [-9.33, 0.59, 46.2], [-9.74, 4.15, 46.2], [-5.7, 4.15, 45.02], [-7.21, 0.59, 45.02], [-4.14, 0.59, 45.0], [-8.76, 4.15, 45.0], [-5.1, 6.49, 45.0], [-7.81, 5.37, 45.0], [-5.1, 1.8, 44.99], [-7.81, 2.94, 44.99], [-9.77, 4.16, 43.81], [-9.3, 0.61, 43.81], [-6.32, 4.17, 42.82], [-6.59, 0.56, 42.82], [-8.66, 0.61, 41.66], [-4.25, 4.11, 41.65], [-7.27, 4.14, 41.58], [-5.63, 0.59, 41.57], [-8.29, 2.95, 41.61], [-4.63, 1.78, 41.61], [-8.25, 5.36, 41.53], [-4.66, 6.49, 41.51], [-6.65, 0.65, 40.44], [-6.26, 4.07, 40.45], [-3.16, 0.59, 59.76], [-3.59, 4.15, 59.76], [-11.72, 4.15, 58.54], [-1.19, 0.59, 58.54], [-10.36, 0.59, 58.65], [-2.55, 4.15, 58.65], [-11.36, 6.51, 58.66], [-1.55, 5.35, 58.66], [-11.36, 1.79, 58.66], [-1.55, 2.95, 58.66], [-3.48, 4.15, 57.37], [-3.26, 0.59, 57.37], [-0.05, 4.15, 56.38], [-0.52, 0.59, 56.38], [-2.62, 0.59, 55.19], [-10.28, 4.15, 55.19], [-1.06, 4.15, 55.19], [-11.85, 0.59, 55.2], [-2.01, 2.93, 55.19], [-10.89, 1.81, 55.19], [-2.01, 5.37, 55.19], [-10.89, 6.49, 55.19], [-0.49, 0.59, 53.99], [-0.08, 4.15, 53.99], [-3.16, 0.59, 52.98], [-3.58, 4.15, 52.98], [-11.85, 4.15, 51.79], [-1.06, 0.59, 51.79], [-10.32, 0.59, 51.79], [-2.58, 4.15, 51.79], [-11.28, 6.5, 51.79], [-1.63, 5.37, 51.79], [-11.28, 1.81, 51.79], [-1.62, 2.93, 51.79], [-3.58, 4.15, 50.6], [-3.16, 0.59, 50.6], [-0.08, 4.15, 49.59], [-0.49, 0.59, 49.59], [-2.6, 0.59, 48.4], [-10.31, 4.15, 48.4], [-1.07, 4.15, 48.4], [-11.83, 0.59, 48.4], [-2.03, 2.94, 48.4], [-10.88, 1.81, 48.4], [-2.03, 5.37, 48.4], [-10.87, 6.5, 48.4], [-0.49, 0.59, 47.21], [-0.08, 4.15, 47.21], [-3.16, 0.59, 46.2], [-3.58, 4.15, 46.2], [-11.86, 4.15, 45.02], [-1.04, 0.59, 45.03], [-10.31, 0.6, 45.0], [-2.6, 4.14, 45.0], [-11.26, 6.5, 44.99], [-1.64, 5.36, 44.99], [-11.26, 1.81, 45.0], [-1.64, 2.93, 45.0], [-3.6, 4.13, 43.81], [-3.14, 0.58, 43.81], [-0.15, 4.13, 42.82], [-0.42, 0.62, 42.83], [-2.49, 0.56, 41.66], [-10.41, 4.18, 41.66], [-1.11, 4.15, 41.58], [-11.8, 0.59, 41.58], [-2.08, 2.93, 41.52], [-10.82, 1.8, 41.52], [-2.12, 5.34, 41.6], [-10.79, 6.51, 41.62], [-0.48, 0.52, 40.45], [-0.1, 4.23, 40.44]], "relaxed_positions_A": [[-6.17, 1.19, 7.44], [-8.22, 0.0, 9.01], [-8.22, 2.37, 10.83], [-6.17, 1.19, 12.53], [-8.22, 0.0, 14.3], [-8.22, 2.37, 16.08], [-6.17, 1.19, 17.78], [-8.22, 0.0, 19.65], [-8.22, 2.37, 21.18], [-6.17, 1.19, 24.31], [-8.22, 0.0, 25.85], [-8.22, 2.37, 27.71], [-6.17, 1.19, 29.42], [-8.22, 0.0, 31.19], [-8.22, 2.37, 32.96], [-6.17, 1.19, 34.63], [-8.23, 0.0, 36.56], [-8.3, 2.37, 38.09], [-8.22, 4.75, 7.44], [-10.28, 3.56, 9.01], [-10.27, 5.94, 10.83], [-8.22, 4.75, 12.53], [-10.28, 3.56, 14.3], [-10.28, 5.93, 16.08], [-8.22, 4.75, 17.78], [-10.28, 3.56, 19.65], [-10.28, 5.93, 21.18], [-8.22, 4.75, 24.31], [-10.28, 3.56, 25.85], [-10.28, 5.93, 27.71], [-8.22, 4.75, 29.42], [-10.28, 3.56, 31.19], [-10.28, 5.93, 32.96], [-8.19, 4.73, 34.69], [-10.28, 3.52, 36.54], [-10.22, 5.93, 38.11], [-2.05, 1.19, 7.44], [-4.11, 0.0, 9.01], [-4.11, 2.37, 10.83], [-2.06, 1.19, 12.53], [-4.11, 0.0, 14.3], [-4.11, 2.37, 16.08], [-2.06, 1.19, 17.78], [-4.11, 0.0, 19.65], [-4.11, 2.37, 21.18], [-2.06, 1.19, 24.31], [-4.11, 0.0, 25.85], [-4.11, 2.37, 27.71], [-2.06, 1.19, 29.42], [-4.11, 0.0, 31.19], [-4.11, 2.37, 32.96], [-2.03, 1.19, 34.71], [-4.11, 7.06, 36.52], [-4.05, 2.45, 38.14], [-4.11, 4.75, 7.44], [-6.17, 3.56, 9.01], [-6.16, 5.94, 10.83], [-4.11, 4.75, 12.53], [-6.17, 3.56, 14.3], [-6.17, 5.93, 16.08], [-4.11, 4.75, 17.78], [-6.17, 3.56, 19.65], [-6.17, 5.93, 21.18], [-4.11, 4.75, 24.31], [-6.17, 3.56, 25.85], [-6.17, 5.93, 27.71], [-4.11, 4.75, 29.42], [-6.17, 3.56, 31.19], [-6.17, 5.93, 32.96], [-4.13, 4.76, 34.74], [-6.15, 3.67, 36.52], [-6.15, 5.94, 38.04], [-10.28, 1.19, 7.44], [-12.33, 0.0, 9.01], [-12.33, 2.37, 10.83], [-10.28, 1.19, 12.53], [0.0, 0.0, 14.3], [0.0, 2.37, 16.08], [-10.28, 1.19, 17.78], [0.0, 0.0, 19.65], [0.0, 2.37, 21.18], [-10.28, 1.19, 24.31], [0.0, 0.0, 25.85], [0.0, 2.37, 27.71], [-10.28, 1.19, 29.42], [0.0, 0.0, 31.19], [0.0, 2.37, 32.96], [-10.29, 1.18, 34.7], [-0.03, 0.1, 36.51], [-12.31, 2.36, 38.04], [-12.33, 4.75, 7.44], [-2.05, 3.56, 9.01], [-2.05, 5.94, 10.83], [-12.33, 4.75, 12.53], [-2.06, 3.56, 14.3], [-2.06, 5.93, 16.08], [-12.33, 4.75, 17.78], [-2.06, 3.56, 19.65], [-2.06, 5.93, 21.18], [-12.33, 4.75, 24.31], [-2.06, 3.56, 25.85], [-2.06, 5.93, 27.71], [-12.33, 4.75, 29.42], [-2.06, 3.56, 31.19], [-2.06, 5.93, 32.96], [-0.0, 4.75, 34.62], [-2.07, 3.55, 36.59], [-2.11, 5.97, 38.08], [-9.33, 0.59, 59.79], [-9.76, 4.15, 59.79], [-5.56, 4.15, 58.57], [-7.36, 0.59, 58.57], [-4.19, 0.59, 58.68], [-8.72, 4.15, 58.68], [-5.2, 6.5, 58.69], [-7.72, 5.35, 58.69], [-5.2, 1.79, 58.69], [-7.72, 2.94, 58.69], [-9.65, 4.15, 57.4], [-9.43, 0.59, 57.4], [-6.22, 4.15, 56.41], [-6.69, 0.59, 56.41], [-8.79, 0.59, 55.22], [-4.12, 4.15, 55.22], [-7.23, 4.15, 55.22], [-5.68, 0.59, 55.22], [-8.18, 2.93, 55.22], [-4.73, 1.81, 55.22], [-8.18, 5.37, 55.22], [-4.73, 6.49, 55.22], [-6.66, 0.59, 54.02], [-6.25, 4.15, 54.02], [-9.33, 0.59, 53.01], [-9.75, 4.14, 53.01], [-5.68, 4.15, 51.82], [-7.23, 0.59, 51.82], [-4.16, 0.59, 51.82], [-8.75, 4.15, 51.82], [-5.12, 6.49, 51.82], [-7.8, 5.36, 51.82], [-5.12, 1.8, 51.82], [-7.79, 2.93, 51.82], [-9.75, 4.15, 50.63], [-9.33, 0.59, 50.63], [-6.25, 4.15, 49.62], [-6.66, 0.58, 49.62], [-8.77, 0.59, 48.43], [-4.15, 4.15, 48.43], [-7.24, 4.15, 48.43], [-5.67, 0.59, 48.43], [-8.2, 2.93, 48.43], [-4.71, 1.8, 48.43], [-8.2, 5.36, 48.43], [-4.71, 6.49, 48.43], [-6.66, 0.59, 47.24], [-6.25, 4.15, 47.24], [-9.33, 0.59, 46.23], [-9.75, 4.14, 46.23], [-5.7, 4.15, 45.04], [-7.21, 0.59, 45.04], [-4.15, 0.58, 45.03], [-8.77, 4.15, 45.03], [-5.1, 6.48, 45.03], [-7.81, 5.37, 45.03], [-5.1, 1.8, 45.02], [-7.81, 2.93, 45.02], [-9.77, 4.16, 43.84], [-9.31, 0.6, 43.84], [-6.32, 4.17, 42.86], [-6.59, 0.55, 42.85], [-8.67, 0.6, 41.66], [-4.25, 4.12, 41.66], [-7.28, 4.13, 41.62], [-5.64, 0.59, 41.6], [-8.29, 2.94, 41.65], [-4.63, 1.78, 41.64], [-8.26, 5.35, 41.56], [-4.65, 6.5, 41.54], [-6.66, 0.65, 40.47], [-6.26, 4.07, 40.48], [-3.16, 0.59, 59.79], [-3.59, 4.15, 59.79], [-11.72, 4.15, 58.57], [-1.19, 0.59, 58.57], [-10.36, 0.59, 58.68], [-2.55, 4.15, 58.68], [-11.36, 6.5, 58.69], [-1.55, 5.35, 58.69], [-11.36, 1.79, 58.69], [-1.55, 2.94, 58.69], [-3.49, 4.15, 57.4], [-3.26, 0.59, 57.4], [-0.05, 4.15, 56.41], [-0.53, 0.59, 56.41], [-2.62, 0.59, 55.22], [-10.29, 4.15, 55.22], [-1.06, 4.15, 55.22], [-11.85, 0.59, 55.22], [-2.02, 2.93, 55.22], [-10.9, 1.81, 55.22], [-2.02, 5.37, 55.22], [-10.9, 6.49, 55.22], [-0.5, 0.59, 54.02], [-0.08, 4.15, 54.02], [-3.16, 0.59, 53.01], [-3.58, 4.14, 53.01], [-11.85, 4.15, 51.82], [-1.06, 0.59, 51.82], [-10.33, 0.59, 51.82], [-2.59, 4.15, 51.82], [-11.28, 6.49, 51.82], [-1.63, 5.36, 51.82], [-11.28, 1.8, 51.82], [-1.63, 2.93, 51.82], [-3.58, 4.15, 50.63], [-3.16, 0.59, 50.63], [-0.08, 4.15, 49.62], [-0.5, 0.58, 49.62], [-2.6, 0.59, 48.43], [-10.31, 4.15, 48.43], [-1.08, 4.15, 48.43], [-11.84, 0.59, 48.43], [-2.03, 2.93, 48.43], [-10.88, 1.8, 48.43], [-2.04, 5.36, 48.43], [-10.88, 6.49, 48.43], [-0.5, 0.59, 47.24], [-0.08, 4.15, 47.24], [-3.16, 0.59, 46.23], [-3.58, 4.14, 46.23], [-11.87, 4.15, 45.04], [-1.05, 0.59, 45.04], [-10.31, 0.59, 45.03], [-2.6, 4.14, 45.03], [-11.27, 6.5, 45.03], [-1.65, 5.36, 45.02], [-11.27, 1.81, 45.03], [-1.64, 2.92, 45.03], [-3.61, 4.13, 43.83], [-3.14, 0.57, 43.84], [-0.16, 4.13, 42.86], [-0.42, 0.62, 42.86], [-2.5, 0.57, 41.67], [-10.42, 4.17, 41.67], [-1.11, 4.16, 41.61], [-11.8, 0.58, 41.61], [-2.08, 2.94, 41.56], [-10.82, 1.8, 41.55], [-2.12, 5.35, 41.64], [-10.8, 6.51, 41.65], [-0.49, 0.53, 40.49], [-0.09, 4.22, 40.47]], "largest_force_eV_per_A": 0.054}, "notes_on_the_results": {"warnings": ["In the slab of YPO₄, the elements' potentials have shifted from the bulk's by amounts that differ by 0.43 eV, and their mean places its edges."]}, "run_times": ["structure search with the learned potential PET-MAD and D3 (252 atoms): 937 s on 16 vCPUs (AMD EPYC).", "r²SCAN+rVV10 potentials and edges of a bulk crystal in our DFT code, 2 runs (9 to 12 atoms): 10 to 15 s each on 16 vCPUs (Intel Xeon).", "HSE06 band edges of a bulk crystal in our DFT code, 2 runs (9 to 12 atoms): 9 to 16 s each on 16 vCPUs (AMD EPYC, Intel Xeon).", "r²SCAN+rVV10 relaxation of a slab in our DFT code, 4 runs (108 to 252 atoms): 101 to 3,781 s each on 16 vCPUs (Intel Xeon).", "r²SCAN+rVV10 single point of a slab in our DFT code, 3 runs (108 to 252 atoms): 71 to 627 s each on 16 vCPUs (AMD EPYC, Intel Xeon)."]}